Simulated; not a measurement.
{"formula": "La4CuTe3", "space_group": "Cmmm", "property": "Bader charges", "method": {"name": "r²SCAN+rVV10, with Bader's analysis of the density", "program": "our DFT code", "known_error": "In our tests on over 100 crystals, our DFT code's and VASP's mean charges of an element differed by 0.01 e in the median, and by about 0.3 e at most, in perchlorates, where our DFT code's match a calculation with all the electrons."}, "notes": ["Sites are numbered by element in the order of the structure's list, and are given only where an element's atoms differ by 0.05 e or more.", "A Bader charge is not an oxidation state: in a salt it's usually smaller, and in an alloy it also counts how the atoms share the space.", "Our own script averages the atoms' charges, and gives any maximum of the density on a bond between two like atoms of a non-metal or metalloid to those atoms.", "Electrons between the atoms, as in an electride, count as an atom's unless the density has a maximum there.", "The values leave out spin–orbit coupling."], "caution": "The crystal's structure or ground state is in some doubt; see the notes after the results.", "values": {"mean_charges_e": {"La": 1.47, "Cu": -1.63, "Te": -1.41}, "charges_of_unlike_sites_e": {"Te1": -1.34, "Te2": -1.45}, "mean_basin_volumes_Å3": {"La": 25.1, "Cu": 33.6, "Te": 41.9}}, "structure": {"cell": {"a": 9.204, "b": 12.812, "c": 4.405}, "sites": [["La", "4g", 0.2711, 0, 0], ["La", "4j", 0, 0.2566, 0.5], ["Cu", "2c", 0.5, 0, 0.5], ["Te", "2d", 0, 0, 0.5], ["Te", "4e", 0.25, 0.25, 0]], "relaxed_in": "r²SCAN+rVV10", "starting_structure": "a guess, made by putting other elements into a known structure and scaling its cell"}, "ground_state": {"method": "r²SCAN+rVV10", "program": "our DFT code", "energy_above_hull_meV_per_atom": 53, "magnetic_order": "ferromagnetic", "kind_of_order_is_decided_in_this_method": false}, "notes_on_the_results": {"notes": ["The remaining notes are on the crystal's structure and ground state.", "The magnetic order is undecided, since the lowest states are too close to rank with confidence. DFT often gives a metal weak moments that the real one lacks, so this one's may not be real."]}, "run_times": {"this_property": ["Our DFT code, r²SCAN+rVV10 single point with Bader charges (8 atoms, 336 k-points, spin-polarised): 36 s on 16 vCPUs (AMD EPYC)."]}}